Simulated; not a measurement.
{"formula": "CsTiAt3", "space_group": "P6_3/mmc", "property": "band gap", "method": {"name": "HSE06, without phonons or spin–orbit coupling, but for the values that name the coupling", "program": "dft", "known_error": "In our tests on 44 magnetic insulators of 3d metals, HSE06 missed the measured gap, mostly an edge of absorption, by 0.7 eV on average, and was usually too wide."}, "notes": ["Whether the gap is direct is judged in the zone of the magnetic cell, which is twice as large as the crystal's primitive cell and folds its bands.", "HSE06 can hold up moments and open a false gap in a compound that is really a metal, as many with one d electron or a mixed valence are.", "That is with the moments along c, and is only an estimate, since a magnet's band edges may be other states in the two methods.", "The remaining notes are on the crystal's structure and ground state.", "Nearly all the compounds of At from which the hull is built are copies of like elements' compounds, so a missing competing phase is likelier than usual.", "Spin–orbit coupling, left out unless a result names it, is strong in At. In our r²SCAN tests it raised four astatides' formation energies by 0.2 eV per At atom, lowered KAtF₄'s by as much, and narrowed the astatides' gaps by up to 0.9 eV.", "r²SCAN+rVV10 can choose the wrong magnetic order, or give one to a crystal that really has none."], "caution": "The crystal's structure or ground state is in some doubt; see the notes after the results.", "structure": {"cell": {"a": 8.389, "c": 6.884}, "sites": [["Cs", "2c", "1/3", "2/3", 0.25], ["Ti", "2a", 0, 0, 0], ["At", "6h", 0.8314, 0.6628, 0.25]], "relaxed_in": "r²SCAN+rVV10", "starting_structure": "a guess, made by putting other elements into another crystal's structure, with its cell estimated from like compounds, by learned potentials and a fit to DFT's volumes"}, "values": {"band_gap_eV": 2.26, "gap_type": "indirect", "least_direct_gap_eV": 2.33, "band_gap_with_spin_orbit_eV": 2.2}, "ground_state": {"method": "r²SCAN+rVV10", "program": "dft", "energy_above_hull_meV_per_atom": 0, "band_gap_eV": 0.8, "band_gap_with_spin_orbit_eV": 0.74, "magnetic_order": "antiferromagnetic"}, "notes_on_the_results": {"notes": ["The gap with spin–orbit coupling is HSE06's, less the 0.06 eV that the coupling takes from the gap in r²SCAN+rVV10 on this structure.", "The coupling changes the ground state's gap by at most a third, and on average narrows its direct gaps by under a third of the least one, so the bands are taken not to be inverted by it.", "The remaining notes are on the crystal's structure and ground state.", "A non-collinear magnetic order, of which none was calculated, is likely to be lower.", "In its magnetic order, a distortion shifts atoms by up to 0.02 Å, which is averaged out in the structure that is given.", "The ground state's band edges weren't searched for again with spin–orbit coupling, so its gap with that may be too wide."]}, "run_times": {"this_property": ["HSE06 single point with band energies (20 atoms, 8 k-points, bands at 4 k-points, spin-polarised): 3.3 min on 32 vCPUs (Intel Xeon)."]}}